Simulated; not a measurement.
{"material": "Ima2 Ba₂In₂O₅(100) on P6₃/mmc InGaO₃(11-20)", "family": "junctions of semiconductors and insulators", "design": {"substrate": "InGaO3", "film": "Ba2In2O5", "fit": 1}, "method": "One abrupt interface between two stoichiometric slabs in vacuum, at 0 K, with the film strained to the substrate. Indices are on the axes of each space group's standard setting. Each crystal was relaxed beforehand in r²SCAN+rVV10 in VASP. The learned potential PET-MAD ranked its faces and endings, and with D3 chose the arrangement, and but for magnetic metals and some other magnets set the film's thinning and inner displacements and each slab's far face, which DFT holds as they are. r²SCAN+rVV10 in our DFT code (PAW, 480 eV, dipole correction) relaxed up to 6 Å on each side of the interface, and the same atoms of each slab alone, for up to three pairs of endings. The values are those of the pair with the highest work of separation less the cost of its two cuts, which is the potential's less what the bare slabs gain in DFT. Band edges are those of the unstrained bulk crystals in HSE06, plus any spin–orbit shift from r²SCAN in VASP, lined up by the atoms' potentials in each slab's middle, and followed to the interface along any field there.", "check_against_measurements": {"summary": "The valence offsets were compared with published measurements on 103 pairs, whatever face was measured, and the conduction offsets on 40, many of them derived from measured gaps. They were 0.91 and 0.93 eV off (root mean square). Half of the valence offsets were within 0.38 eV, but 19 missed by over 1 eV, and the worst by 3.9 eV. Sorted afterwards, those with a face that is said to be made neutral by a partly filled plane, or with a warning of a field, did no better than predicting no change, and those with a gap of over 6 eV were about 1.2 eV off. The work and the dipole are unchecked. About a fifth of the library was added after this comparison: most of its magnets, ordered alloys and semimetals, every crystal of over 24 atoms, and those with Pr, Nd or a noble gas.", "properties": {"valence offset": {"bar": "missed, with a mean error in a change of 0.92 eV, against a bar of 0.35 and 1.76 for predicting no change", "least_change_taken_as_resolved": "0.95 eV"}, "conduction offset": {"bar": "missed, with a mean error in a change of 0.70 eV, against a bar of 0.35 and 1.42 for predicting no change", "least_change_taken_as_resolved": "0.95 eV"}}}, "known_limit": "Our DFT code often warns that a k-mesh, which is shifted off Γ, lacks the crystal's symmetry. For 107 bulk crystals with that warning, the HSE06 gaps were within 0.1 eV of VASP's. Its effect on the slabs is untested.", "warnings": ["Nothing tests how far the two crystals would react in time, or whether this interface could be grown. Other faces, endings or oxygen contents can give very different values."], "caution": "Some of these results are doubtful; see the notes after them.", "substrate": {"formula": "InGaO3", "space_group": "P6_3/mmc", "lattice_lengths_A": [3.322, 3.322, 12.027], "face": "(11-20)", "cells_in_the_ending": 1, "outer_planes_before_relaxing": "In₂Ga₂O₆, In₂Ga₂O₆ at 1.7 Å", "on_the_relaxed_bare_face": "each element's outermost atom lies at a depth of 0.0 Å for O, 0.2 Å for In and 0.3 Å for Ga", "hse06_gap_eV": 3.3, "r2scan_rvv10_gap_without_spin_orbit_coupling_eV": 2.19, "spin_orbit_coupling_included": true, "bare_ionisation_energy_eV": 7.21, "bare_electron_affinity_eV": 3.91}, "film": {"formula": "Ba2In2O5", "space_group": "Ima2", "lattice_lengths_A": [16.691, 6.109, 5.96], "face": "(100)", "cells_in_the_ending": 1, "outer_planes_before_relaxing": "InO, O₂ at 1.9 Å, Ba₂ at 2.4 Å (the cut goes through a plane of In₂O₂, and leaves it partly filled, with InO)", "on_the_relaxed_bare_face": "each element's outermost atom lies at a depth of 0.0 Å for O, 0.5 Å for In and 2.5 Å for Ba", "note": "The lattice lengths are the unstrained crystal's, and the bare levels the strained film's.", "hse06_gap_eV": 2.18, "r2scan_rvv10_gap_without_spin_orbit_coupling_eV": 1.34, "spin_orbit_coupling_included": true, "bare_ionisation_energy_eV": 5.88, "bare_electron_affinity_eV": 3.7}, "fit": "2 cells of Ba₂In₂O₅(100) on 1 of InGaO₃(11-20), with [001] along [1-100], in 69.2 Å² and 218 atoms; the film is strained by −1.6% and −3.5% in the plane and +2.9% along its normal", "values": {"valence_offset_eV": 2.73, "conduction_offset_eV": 1.62, "work_of_separation_J_per_m2": 1.58, "shortest_distance_across_A": 1.79, "interface_dipole_eV": 1.4, "alignment": "staggered (type II), with the lower conduction edge in InGaO₃ and the higher valence edge in Ba₂In₂O₅"}, "standard_errors": {"valence_offset_eV": 0.2, "conduction_offset_eV": 0.2, "interface_dipole_eV": 0.2}, "definitions": {"valence_offset_eV": "The film's valence edge less the substrate's.", "conduction_offset_eV": "The film's conduction edge less the substrate's.", "work_of_separation_J_per_m2": "The energy to part the interface into two relaxed slabs, with the film still strained.", "shortest_distance_across_A": "The shortest distance between an atom of the substrate and one of the film.", "interface_dipole_eV": "How far joining raises the film's levels against the substrate's, from where a common vacuum level puts them.", "standard_errors": "Rough allowances for tied endings, a field in a slab, charge in r²SCAN's bands or a semimetal's gap on the k-mesh. They aren't statistical, and leave out the method's own error."}, "search": ["the learned potential PET-MAD, with D3's dispersion, relaxed 32 placings, and has a work of separation of 1.68 J/m² for this one", "InGaO₃ ends, before relaxing and in one cell of its face, in In₂Ga₂O₆, In₂Ga₂O₆ at 1.7 Å", "Ba₂In₂O₅ ends, before relaxing and in one cell of its face, in InO, O₂ at 1.9 Å, Ba₂ at 2.4 Å (the cut goes through a plane of In₂O₂, and leaves it partly filled, with InO)"], "other_endings": [], "bonding": "shortest distance across 1.79 Å (O–Ga, the film's atom first); contacts within 1.17 times their covalent radii and 0.7 Å of both atoms' shortest: O–Ga 2.9 per nm² at 1.79 Å, In–O 5.8 per nm² at 2.09–2.18 Å", "structure": {"cell_A": [[5.753, 0.0, 0.0], [0.0, 12.027, 0.0], [0.0, 0.0, 60.48]], "symbols": "In In Ga Ga O O O O O O In In Ga Ga O O O O O O In In Ga Ga O O O O O O In In Ga Ga O O O O O O In In Ga Ga O O O O O O In In Ga Ga O O O O O O In In Ga Ga O O O O O O In In Ga Ga O O O O O O In In Ga Ga O O O O O O In In Ga Ga O O O O O O In In Ga Ga O O O O O O In O O O Ba Ba O O In In O O Ba Ba O O In In O O O O Ba Ba O O In In O O Ba Ba O O In In O O O O Ba Ba O O In In O O Ba Ba O O In O In O O O Ba Ba O O In In O O Ba Ba O O In In O O O O Ba Ba O O In In O O Ba Ba O O In In O O O O Ba Ba O O In In O O Ba Ba O O In O", "substrate_atoms": 110, "positions_from_the_learned_potential_A": [[5.73, 11.67, 8.08], [0.03, 5.65, 8.09], [4.19, 2.96, 8.16], [1.57, 8.97, 8.16], [0.24, 3.33, 7.99], [5.51, 9.35, 7.99], [4.14, 1.07, 7.93], [1.91, 10.85, 7.88], [1.61, 7.08, 7.93], [3.85, 4.84, 7.88], [2.87, 0.06, 9.5], [2.88, 6.08, 9.5], [1.09, 2.98, 9.62], [4.67, 9.0, 9.61], [2.98, 2.9, 9.63], [2.77, 8.91, 9.63], [0.97, 1.01, 9.52], [4.65, 10.97, 9.79], [4.79, 7.02, 9.52], [1.11, 4.96, 9.79], [5.74, 0.05, 11.3], [0.01, 6.07, 11.3], [3.88, 3.02, 11.31], [1.87, 9.03, 11.31], [0.05, 2.94, 11.25], [5.7, 8.95, 11.25], [3.82, 1.06, 11.3], [1.88, 10.99, 11.25], [1.93, 7.07, 11.3], [3.88, 4.97, 11.25], [2.88, 0.0, 12.93], [2.88, 6.01, 12.93], [0.96, 3.01, 12.93], [4.79, 9.02, 12.93], [2.88, 3.01, 12.93], [2.88, 9.02, 12.93], [0.96, 1.05, 12.93], [4.79, 10.98, 12.93], [4.79, 7.07, 12.93], [0.96, 4.96, 12.93], [5.75, 0.0, 14.59], [5.75, 6.01, 14.59], [3.84, 3.01, 14.59], [1.92, 9.02, 14.59], [5.75, 3.01, 14.59], [5.75, 9.02, 14.59], [3.84, 1.05, 14.59], [1.92, 10.98, 14.59], [1.92, 7.07, 14.59], [3.84, 4.96, 14.59], [2.88, 0.0, 16.25], [2.88, 6.01, 16.25], [0.96, 3.01, 16.25], [4.79, 9.02, 16.25], [2.88, 3.01, 16.25], [2.88, 9.02, 16.25], [0.96, 1.05, 16.25], [4.79, 10.98, 16.25], [4.79, 7.07, 16.25], [0.96, 4.96, 16.25], [5.75, 0.0, 17.91], [5.75, 6.01, 17.91], [3.84, 3.01, 17.91], [1.92, 9.02, 17.91], [5.75, 3.01, 17.91], [5.75, 9.02, 17.91], [3.84, 1.05, 17.91], [1.92, 10.98, 17.91], [1.92, 7.07, 17.91], [3.84, 4.96, 17.91], [2.88, 0.0, 19.58], [2.88, 6.01, 19.58], [0.96, 3.01, 19.58], [4.79, 9.02, 19.58], [2.88, 3.01, 19.58], [2.88, 9.02, 19.58], [0.96, 1.05, 19.58], [4.79, 10.98, 19.58], [4.79, 7.07, 19.58], [0.96, 4.96, 19.58], [0.01, 11.99, 21.18], [5.74, 5.97, 21.18], [3.84, 2.98, 21.24], [1.91, 8.99, 21.24], [0.0, 3.08, 21.23], [5.75, 9.09, 21.23], [3.86, 1.04, 21.31], [1.94, 10.95, 21.22], [1.9, 7.05, 21.31], [3.82, 4.93, 21.21], [2.85, 11.89, 22.91], [2.91, 5.88, 22.91], [0.97, 3.07, 22.88], [4.79, 9.08, 22.88], [2.91, 3.14, 22.97], [2.85, 9.15, 22.97], [1.13, 1.1, 22.67], [4.82, 11.04, 22.96], [4.63, 7.11, 22.67], [0.94, 5.02, 22.96], [5.73, 0.47, 24.33], [0.03, 6.48, 24.33], [3.82, 2.93, 24.63], [1.93, 8.95, 24.63], [5.62, 2.63, 24.35], [0.13, 8.64, 24.35], [3.73, 0.82, 24.84], [1.52, 11.18, 24.64], [2.03, 6.83, 24.83], [4.24, 5.16, 24.64], [2.91, 11.97, 52.16], [2.9, 1.79, 52.6], [2.91, 5.15, 50.35], [5.75, 2.69, 50.0], [0.03, 5.31, 49.64], [2.92, 2.51, 49.86], [1.49, 0.91, 47.93], [4.35, 0.88, 47.91], [2.9, 5.44, 47.66], [0.03, 2.42, 47.93], [1.47, 3.95, 47.67], [4.34, 3.96, 47.66], [0.04, 11.53, 45.91], [2.92, 2.38, 45.91], [2.8, 11.73, 45.43], [5.68, 2.18, 45.43], [0.2, 2.79, 43.5], [3.08, 5.1, 43.5], [2.27, 3.17, 43.5], [5.14, 4.73, 43.5], [5.67, 2.18, 41.56], [2.8, 11.73, 41.56], [2.92, 2.38, 41.08], [0.04, 11.53, 41.08], [4.36, 3.97, 39.32], [1.48, 3.93, 39.32], [0.03, 2.45, 39.2], [2.9, 5.45, 39.2], [4.36, 0.92, 39.09], [1.48, 0.96, 39.09], [2.92, 2.51, 37.32], [0.04, 5.39, 37.32], [5.68, 2.71, 36.85], [2.8, 5.19, 36.85], [3.08, 11.81, 34.91], [0.2, 2.1, 34.91], [5.14, 0.16, 34.91], [2.27, 1.72, 34.91], [2.8, 5.19, 32.97], [5.68, 2.71, 32.97], [0.04, 5.39, 32.5], [2.92, 2.51, 32.5], [1.47, 0.94, 30.75], [4.35, 0.92, 30.78], [2.9, 5.47, 30.71], [0.02, 2.45, 30.46], [1.48, 3.97, 30.47], [4.34, 4.0, 30.5], [0.02, 11.58, 28.78], [2.9, 2.47, 28.58], [2.9, 11.76, 28.16], [5.73, 2.15, 28.37], [2.87, 5.41, 26.21], [2.72, 3.35, 25.99], [2.91, 5.96, 52.16], [2.9, 7.8, 52.6], [2.91, 11.17, 50.35], [5.75, 8.71, 50.0], [0.03, 11.32, 49.64], [2.92, 8.52, 49.86], [1.49, 6.92, 47.93], [4.35, 6.89, 47.91], [2.9, 11.46, 47.66], [0.03, 8.44, 47.93], [1.47, 9.97, 47.67], [4.34, 9.97, 47.66], [0.04, 5.52, 45.91], [2.92, 8.39, 45.91], [2.8, 5.72, 45.43], [5.68, 8.19, 45.43], [0.2, 8.81, 43.5], [3.08, 11.12, 43.5], [2.27, 9.18, 43.5], [5.14, 10.74, 43.5], [5.67, 8.2, 41.56], [2.8, 5.71, 41.56], [2.92, 8.4, 41.08], [0.04, 5.51, 41.08], [4.36, 9.98, 39.32], [1.48, 9.94, 39.32], [0.03, 8.46, 39.2], [2.9, 11.47, 39.2], [4.36, 6.94, 39.09], [1.48, 6.97, 39.09], [2.92, 8.52, 37.32], [0.04, 11.4, 37.32], [5.68, 8.72, 36.85], [2.8, 11.2, 36.85], [3.08, 5.8, 34.91], [0.2, 8.11, 34.91], [5.14, 6.18, 34.91], [2.27, 7.73, 34.91], [2.8, 11.2, 32.97], [5.68, 8.72, 32.97], [0.04, 11.4, 32.5], [2.92, 8.52, 32.5], [1.47, 6.95, 30.78], [4.35, 6.94, 30.76], [2.9, 11.48, 30.71], [0.03, 8.47, 30.46], [1.49, 9.99, 30.49], [4.35, 10.01, 30.49], [0.02, 5.57, 28.78], [2.91, 8.49, 28.58], [2.91, 5.75, 28.16], [0.05, 8.17, 28.37], [2.89, 11.42, 26.22], [3.03, 9.36, 25.99]], "relaxed_positions_A": [[5.73, 11.67, 8.08], [0.03, 5.65, 8.09], [4.19, 2.96, 8.16], [1.57, 8.97, 8.16], [0.24, 3.33, 7.99], [5.51, 9.35, 7.99], [4.14, 1.07, 7.93], [1.91, 10.85, 7.88], [1.61, 7.08, 7.93], [3.85, 4.84, 7.88], [2.87, 0.06, 9.5], [2.88, 6.08, 9.5], [1.09, 2.98, 9.62], [4.67, 9.0, 9.61], [2.98, 2.9, 9.63], [2.77, 8.91, 9.63], [0.97, 1.01, 9.52], [4.65, 10.97, 9.79], [4.79, 7.02, 9.52], [1.11, 4.96, 9.79], [5.74, 0.05, 11.3], [0.01, 6.07, 11.3], [3.88, 3.02, 11.31], [1.87, 9.03, 11.31], [0.05, 2.94, 11.25], [5.7, 8.95, 11.25], [3.82, 1.06, 11.3], [1.88, 10.99, 11.25], [1.93, 7.07, 11.3], [3.88, 4.97, 11.25], [2.88, 0.0, 12.93], [2.88, 6.01, 12.93], [0.96, 3.01, 12.93], [4.79, 9.02, 12.93], [2.88, 3.01, 12.93], [2.88, 9.02, 12.93], [0.96, 1.05, 12.93], [4.79, 10.98, 12.93], [4.79, 7.07, 12.93], [0.96, 4.96, 12.93], [5.75, 0.0, 14.59], [5.75, 6.01, 14.59], [3.84, 3.01, 14.59], [1.92, 9.02, 14.59], [5.75, 3.01, 14.59], [5.75, 9.02, 14.59], [3.84, 1.05, 14.59], [1.92, 10.98, 14.59], [1.92, 7.07, 14.59], [3.84, 4.96, 14.59], [2.88, 0.0, 16.25], [2.88, 6.01, 16.25], [0.96, 3.01, 16.25], [4.79, 9.02, 16.25], [2.88, 3.01, 16.25], [2.88, 9.02, 16.25], [0.96, 1.05, 16.25], [4.79, 10.98, 16.25], [4.79, 7.07, 16.25], [0.96, 4.96, 16.25], [5.75, 0.0, 17.91], [5.75, 6.01, 17.91], [3.84, 3.01, 17.91], [1.92, 9.02, 17.91], [5.75, 3.01, 17.91], [5.75, 9.02, 17.91], [3.84, 1.05, 17.91], [1.92, 10.98, 17.91], [1.92, 7.07, 17.91], [3.84, 4.96, 17.91], [2.88, 0.0, 19.58], [2.88, 6.01, 19.58], [0.96, 3.01, 19.58], [4.79, 9.02, 19.58], [2.88, 3.01, 19.58], [2.88, 9.02, 19.58], [0.96, 1.05, 19.58], [4.79, 10.98, 19.58], [4.79, 7.07, 19.58], [0.96, 4.96, 19.58], [0.01, 11.99, 21.19], [5.74, 5.98, 21.19], [3.84, 2.98, 21.25], [1.91, 8.99, 21.25], [0.01, 3.07, 21.22], [5.75, 9.08, 21.22], [3.85, 1.04, 21.3], [1.93, 10.95, 21.21], [1.91, 7.05, 21.3], [3.82, 4.93, 21.21], [2.84, 11.87, 22.93], [2.91, 5.86, 22.92], [0.96, 3.06, 22.89], [4.79, 9.08, 22.89], [2.91, 3.14, 22.96], [2.85, 9.16, 22.96], [1.13, 1.09, 22.67], [4.82, 11.03, 22.95], [4.63, 7.11, 22.67], [0.93, 5.02, 22.95], [5.73, 0.47, 24.35], [0.02, 6.48, 24.35], [3.8, 2.89, 24.63], [1.95, 8.91, 24.63], [5.6, 2.63, 24.33], [0.16, 8.64, 24.33], [3.72, 0.81, 24.82], [1.52, 11.17, 24.66], [2.04, 6.82, 24.82], [4.24, 5.16, 24.66], [2.9, 11.98, 52.12], [2.9, 1.8, 52.57], [2.9, 5.16, 50.32], [5.74, 2.7, 49.97], [0.02, 5.32, 49.61], [2.91, 2.51, 49.82], [1.48, 0.92, 47.9], [4.35, 0.88, 47.87], [2.9, 5.45, 47.62], [0.02, 2.43, 47.9], [1.47, 3.96, 47.64], [4.33, 3.97, 47.62], [0.03, 11.54, 45.88], [2.91, 2.39, 45.88], [2.79, 11.74, 45.4], [5.67, 2.19, 45.4], [0.2, 2.8, 43.46], [3.07, 5.11, 43.46], [2.26, 3.18, 43.46], [5.14, 4.74, 43.46], [5.67, 2.19, 41.53], [2.79, 11.74, 41.53], [2.91, 2.39, 41.05], [0.03, 11.54, 41.05], [4.35, 3.98, 39.28], [1.48, 3.94, 39.29], [0.02, 2.46, 39.17], [2.9, 5.46, 39.17], [4.35, 0.93, 39.06], [1.48, 0.97, 39.06], [2.91, 2.52, 37.29], [0.04, 5.4, 37.29], [5.67, 2.72, 36.81], [2.79, 5.2, 36.81], [3.07, 11.82, 34.88], [0.19, 2.11, 34.88], [5.14, 0.17, 34.88], [2.26, 1.73, 34.88], [2.79, 5.2, 32.94], [5.67, 2.72, 32.94], [0.04, 5.4, 32.46], [2.91, 2.52, 32.46], [1.46, 0.95, 30.68], [4.34, 0.94, 30.72], [2.89, 5.47, 30.7], [0.01, 2.47, 30.45], [1.48, 3.98, 30.44], [4.34, 4.02, 30.46], [0.02, 11.6, 28.75], [2.89, 2.46, 28.59], [2.89, 11.76, 28.15], [5.7, 2.17, 28.33], [2.87, 5.38, 26.22], [2.67, 3.34, 25.95], [2.9, 5.97, 52.12], [2.9, 7.81, 52.57], [2.9, 11.18, 50.32], [5.74, 8.72, 49.97], [0.02, 11.33, 49.61], [2.91, 8.53, 49.82], [1.48, 6.93, 47.9], [4.35, 6.9, 47.87], [2.9, 11.47, 47.62], [0.02, 8.45, 47.9], [1.47, 9.98, 47.64], [4.33, 9.98, 47.62], [0.03, 5.53, 45.88], [2.91, 8.4, 45.88], [2.79, 5.73, 45.4], [5.67, 8.2, 45.4], [0.2, 8.82, 43.46], [3.07, 11.13, 43.46], [2.26, 9.19, 43.46], [5.14, 10.75, 43.46], [5.67, 8.21, 41.53], [2.79, 5.72, 41.53], [2.91, 8.41, 41.05], [0.03, 5.52, 41.05], [4.35, 9.99, 39.28], [1.48, 9.95, 39.29], [0.02, 8.47, 39.17], [2.9, 11.48, 39.17], [4.35, 6.95, 39.06], [1.48, 6.98, 39.06], [2.91, 8.53, 37.29], [0.04, 11.41, 37.29], [5.67, 8.73, 36.81], [2.79, 11.21, 36.81], [3.07, 5.81, 34.88], [0.19, 8.12, 34.88], [5.14, 6.19, 34.88], [2.26, 7.74, 34.88], [2.79, 11.21, 32.94], [5.67, 8.73, 32.94], [0.04, 11.41, 32.46], [2.91, 8.53, 32.46], [1.46, 6.96, 30.71], [4.33, 6.96, 30.69], [2.9, 11.49, 30.7], [0.03, 8.48, 30.45], [1.49, 9.99, 30.45], [4.35, 10.03, 30.45], [0.02, 5.59, 28.75], [2.91, 8.48, 28.6], [2.9, 5.75, 28.15], [0.06, 8.18, 28.33], [2.9, 11.39, 26.22], [3.09, 9.35, 25.95]], "largest_force_eV_per_A": 0.019}, "notes_on_the_results": {"warnings": ["The slab of InGaO₃ carries a field, by which its levels are put 0.15 eV lower at the interface than in its middle. The values are less sure for that.", "Alone, the slab of Ba₂In₂O₅ carries a field, by which its bare levels were moved 0.17 eV.", "Alone, the slab of Ba₂In₂O₅ has states deep in its gap, as a face that isn't fully reconstructed does. Its bare levels, the dipole and the work may therefore be far from a real surface's, and so may the line-up where the crystals hardly bond.", "In r²SCAN's narrower gaps the two crystals' bands overlap, so charge that passes between them may make the offsets too small.", "Alone, the slab of Ba₂In₂O₅ has rearranged, moving an atom of In by 3.1 Å. Its bare levels are that slab's, and the work is measured against it."]}, "run_times": ["structure search with the learned potential PET-MAD and D3 (218 atoms): 773 s on 16 vCPUs (AMD EPYC).", "r²SCAN+rVV10 potentials and edges of a bulk crystal in our DFT code, 2 runs (10 to 18 atoms): 6 to 17 s each on 16 vCPUs (AMD EPYC).", "HSE06 band edges of a bulk crystal in our DFT code (10 atoms): 8 s on 16 vCPUs (AMD EPYC).", "HSE06 band edges of a bulk crystal in our DFT code (18 atoms): 14 s on 60 vCPUs (AMD EPYC).", "r²SCAN+rVV10 relaxation of a slab in our DFT code, 3 runs (108 to 218 atoms): 101 to 1,228 s each on 16 vCPUs (Intel Xeon).", "r²SCAN+rVV10 single point of a slab in our DFT code, 3 runs (108 to 218 atoms): 55 to 423 s each on 16 vCPUs (Intel Xeon)."]}